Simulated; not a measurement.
{"property": "binding of a point defect to a dislocation", "host": "Ir", "host_structure": "fcc", "dislocation": "1/2⟨110⟩ 60° dislocation", "burgers_vector": "1/2⟨110⟩, 2.71 Å long", "line": "⟨110⟩", "glide_plane": "{111}", "defect": "Sn in place of Ir", "series": ["Substitutes for Ir, and its vacancy, at the 1/2⟨110⟩ 60° dislocation in Ir, by defect", "Sn in place of Ir at the dislocations of Ir, by dislocation", "Substitutional Sn at the 1/2⟨110⟩ 60° dislocation in fcc elements, by host"], "definition": "The defect's energy in the perfect crystal less that at its best place found at the core, each over the same cell without it, so that a positive value means attraction. The defect is defined by the atoms added and removed, and may take any shape.", "cell": "A periodic cell of 630 atoms, 8.1 Å long along the line, has two straight dislocations of opposite sign. Each lies 24 Å from the nearest other, and the cell was strained to cancel its mean normal stresses across the line, which leaves shear stresses of up to 2.5 GPa. Like dislocations repeat every 41 Å on a glide plane, which makes a split or spread core narrower than a lone one. One dislocation takes the defect.", "method": "Plane-wave PAW DFT in our DFT code, at 0 K, with no vibrations or spin–orbit coupling. Every run has a cutoff of 330 eV (the middle of its fade, and below the program's default for many elements), with our DFT code's larger frozen core for Ir, and Gaussian smearing of 0.25 eV. PBEsol relaxed the structures, at its own lattice. The values in r²SCAN and RPBE are single points on those, scaled to each one's own volume. Each supercell's energy follows our DFT code's search for lower electronic states, magnetic ones included. The reference is a perfect supercell of 243 atoms with the same length along the line. Forces are under 0.02 eV/Å, with the atoms over 11 Å across the line from the defect held, on a 1×1×2 k-mesh that is shifted by a quarter step. Half-shifted meshes of 2×2×8 and 3×3×8 in the two cells, run from the same moments with no new search, change PBEsol's binding by +0.02 eV, which is added to each method's value. They also decide between places within 0.08 eV.", "search": "At the core the learned potential PET-MAD made 42 relaxations, from unlike sites and from random leaps. DFT relaxed 5 structures: the lowest of those and some sites picked for their strain or bonding. The perfect crystal was searched likewise, with 1 in DFT.", "known_errors": "This kind of calculation narrowly missed its check against measurements. r²SCAN gave 9 of 13 bindings within a factor of 1.5 (median error 18%), while H in Al, N in Fe, O in Ta and Ag in Al were 36 to 70% too weak. Differences between like cases had 13 of 16 signs right, but a median error of 53%, where 50% was allowed. That covers only the hosts Al, Fe, Ni, Cu, Ag, Ta and W. In a test with embedded-atom potentials, this cell bound a vacancy 15% more strongly in Al and 26% more strongly in Cu than a cell over twice as wide. In 5 DFT repeats, a line at least half as long again changed the binding by 0.015 eV (3%) on average. In 11 random cases, a search twice as wide and from another seed changed none by over 0.03 eV (3%). On nine bindings in Al, Cu, Mo and W, eight of them in smaller cells, r²SCAN in VASP differed by 0.012 eV (2%) on average, and by at most 0.035 eV (9%). On 27 in Al, Nb and Ta it differed by 0.029 eV (4%) on average, and most for Fe, whose moments differed too: by 0.12 eV (14%) in Ta, and by 0.23 eV in Nb, where our DFT code found no binding. In 58 tests of r²SCAN, PBEsol and RPBE on small cells, these settings gave forces within 0.5% of those at 600 eV with the default cores.", "binding_energy_eV": {"PBEsol": 1.1, "r²SCAN": 1.07, "RPBE": 1.04}, "agreement": "All find attraction. They span 0.06 eV, or 6% of their mean size.", "by_place": {"about": "PBEsol's binding at each unlike place that it relaxed, on the relaxations' mesh, plus the finer meshes' change of the best place's binding. So the other rows can be 0.1 eV off.", "columns": ["x from the core's middle (Å)", "y", "the clean site's volume (% over the crystal's)", "nearest atoms", "binding (eV)"], "rows": [[-3.3, 1.3, 8.2, "13 Ir at 2.66–3.26 Å", 1.1], [-5.8, 1.4, 6.5, "13 Ir at 2.67–3.27 Å", 0.92], [-3.5, -0.9, -2.1, "11 Ir at 2.61–2.90 Å", 0.11], [0.2, -12.1, -0.2, "12 Ir at 2.73–2.78 Å", 0.04, "between the dislocations"], [-2.8, -3.2, -3.2, "12 Ir at 2.63–2.83 Å", -0.22]]}, "structures_in_PBEsol": {"about": "Of the main states. Atoms are given in Å from the guest, with z along the line, and at the core y normal to {111}. The crystal's nearest neighbours are 2.71 Å apart. A Löwdin charge depends on its basis, and suits only a comparison of the two places.", "clean_core": {"atoms_unlike_the_crystal's_by_common_neighbour_analysis_in_2.71_ang_of_line": {"hcp": 7, "other": 3}}, "at_the_core": {"ang_from_the_core's_middle": 3.6, "side": "away from the extra half-plane (stretched)", "clean_site's_Voronoi_volume_percent_over_the_crystal's": 8.2, "nearest_atoms": "13 Ir at 2.66–3.26 Å", "ang_off_its_site": 0.03, "host_atoms_that_moved_over_0.3_bonds": 0, "Lowdin_charge_e": -0.26, "moment_added_to_the_cell_muB": 0.0, "atoms": ["Sn 0.00 0.00 0.00", "Ir -0.15 -2.34 1.26", "Ir -0.93 2.18 -1.26", "Ir 0.02 -0.03 -2.72", "Ir -0.07 -0.01 2.73", "Ir 1.68 2.17 0.15", "Ir -0.15 -2.37 -1.49", "Ir -0.95 2.21 1.48", "Ir 2.63 -0.03 -1.35", "Ir 2.64 -0.03 1.40", "Ir -2.74 0.05 1.37", "Ir -2.75 0.04 -1.36", "Ir 2.08 -2.29 -0.13", "Ir -2.37 -2.23 -0.08", "Ir 1.60 2.12 -2.56", "Ir 1.58 2.12 2.84", "Ir 2.07 -2.29 2.58", "Ir -3.34 2.28 0.07"]}, "in_the_perfect_crystal": {"nearest_atoms": "12 Ir at 2.73–2.76 Å", "ang_off_its_site": 0.0, "host_atoms_that_moved_over_0.3_bonds": 0, "Lowdin_charge_e": -0.24, "moment_added_to_the_cell_muB": 0.0, "atoms": ["Sn 0.00 0.00 0.00", "Ir 0.00 0.00 2.73", "Ir 0.00 0.00 -2.73", "Ir 1.59 2.25 0.00", "Ir -1.59 -2.25 0.00", "Ir -0.80 2.25 1.37", "Ir 0.80 -2.25 -1.37", "Ir 2.39 0.00 1.37", "Ir -0.80 2.26 -1.37", "Ir 0.80 -2.26 1.37", "Ir -2.39 0.00 -1.37", "Ir -2.39 0.00 1.37", "Ir 2.39 0.00 -1.37", "Ir 1.56 2.21 2.70", "Ir -1.56 -2.21 -2.70", "Ir -1.56 -2.21 2.71", "Ir 1.56 2.21 -2.71", "Ir -3.13 2.21 0.00", "Ir 3.13 -2.21 0.00"]}}, "run_times": ["PBEsol relaxation of the host alone in the dipole's cell, with a search for lower electronic states, in our DFT code (630 atoms): 256 s on one H200.", "a search of a defect's sites and shapes, with the learned potential PET-MAD, 2 runs (243 to 630 atoms): 76 to 148 s each on 16 vCPUs (Intel Xeon).", "PBEsol relaxation of the defect in the dipole's cell, with a search for lower electronic states, in our DFT code, 3 runs (630 atoms): 205 to 234 s each on one H100.", "PBEsol relaxation of the defect in the dipole's cell, with a search for lower electronic states, in our DFT code, 2 runs (630 atoms): 213 to 231 s each on one H200.", "PBEsol single point of the host alone in the dipole's cell, on a finer mesh, in our DFT code, 2 runs (630 atoms): 245 to 369 s each on one H200.", "PBEsol single point of the defect in the dipole's cell, on a finer mesh, in our DFT code, which lacked memory, which ended unfinished: 538 s on 32 vCPUs (AMD EPYC).", "PBEsol single point of the defect in the dipole's cell, on a finer mesh, in our DFT code (630 atoms): 385 s on one H100.", "r²SCAN single point of the defect in the dipole's cell, with a search for lower electronic states, in our DFT code (630 atoms): 312 s on one H100.", "r²SCAN single point of the host alone in the dipole's cell, with a search for lower electronic states, in our DFT code (630 atoms): 294 s on one H200.", "RPBE single point of the defect in the dipole's cell, with a search for lower electronic states, in our DFT code (630 atoms): 171 s on one H100.", "RPBE single point of the host alone in the dipole's cell, with a search for lower electronic states, in our DFT code (630 atoms): 198 s on one H200.", "PBEsol relaxation of the host alone in the perfect supercell, with a search for lower electronic states, in our DFT code (243 atoms): 751 s on 16 vCPUs (AMD EPYC).", "PBEsol relaxation of the defect in the perfect supercell, with a search for lower electronic states, in our DFT code (243 atoms): 691 s on 16 vCPUs (AMD EPYC).", "PBEsol single point of the host alone in the perfect supercell, on a finer mesh, in our DFT code (243 atoms): 41 s on one H200.", "PBEsol single point of the defect in the perfect supercell, on a finer mesh, in our DFT code (243 atoms): 40 s on one H200.", "r²SCAN single point of the defect in the perfect supercell, with a search for lower electronic states, in our DFT code (243 atoms): 1,003 s on 16 vCPUs (AMD EPYC).", "r²SCAN single point of the host alone in the perfect supercell, with a search for lower electronic states, in our DFT code (243 atoms): 1,219 s on 16 vCPUs (AMD EPYC).", "RPBE single point of the defect in the perfect supercell, with a search for lower electronic states, in our DFT code (243 atoms): 660 s on 16 vCPUs (AMD EPYC).", "RPBE single point of the host alone in the perfect supercell, with a search for lower electronic states, in our DFT code (243 atoms): 890 s on 16 vCPUs (AMD EPYC)."]}